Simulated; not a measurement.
{"formula": "Au3SbS3", "space_group": "R3c", "property": "orbital make-up of the electronic states", "method": {"name": "r²SCAN, with Löwdin's projections of the states", "program": "our DFT code", "known_error": "In our tests on 61 crystals, our DFT code and VASP agreed within 0.05 eV on a centre and 1 point on a share nine times in ten, but another choice of orbitals often changes a share by 10 to 60% of itself, and typically moves a centre by 0.1 eV, or by 0.3 for an early metal's d and 0.7 for a metal's p."}, "notes": ["Our DFT code projects the states on free atoms' orbitals, made orthogonal by Löwdin's method, and our own script averages over energy, so counts and shares are approximate.", "A shell's centre is the mean energy of the middle 80% of its filled states, over all its element's atoms, and its marks are the means around their 10% and 90% points. Its count includes its share of the bonds, so a formally empty shell has one too.", "Energies are from the valence-band top, and states are counted down to −12 eV, or −17 for Sb 5s, Sb 5p and S 3p. A shell may have gaps between its marks, so its centre is a mean and needn't be a level. Weight in a distant band can pull a mark far out, and the centre too.", "The shares of the highest filled and the lowest empty state are means over any states that are degenerate with them. Those within 0.3 eV can differ, since a flatter band nearby can outweigh that state.", "The rest of the states lies in shells that aren't named, such as most elements' outer s, or in no orbital, as between the atoms. Most metals' empty p shells aren't projected on, so their neighbours' counts and shares take in part of that weight.", "These states are calculated without spin–orbit coupling, which would split Au 5d and Sb 5p.", "The remaining notes are on the crystal's structure and ground state.", "The gap in r²SCAN is typically 20 to 30% too narrow, by our tests."], "caution": "The crystal's structure or ground state is in some doubt; see the notes after the results.", "structure": {"cell": {"a": 10.95, "c": 9.265}, "sites": [["Au", "18b", 0.0629, 0.281, 0], ["Sb", "6a", 0, 0, 0.3147], ["S", "18b", 0.2103, 0.4445, 0.8309]], "relaxed_in": "r²SCAN", "starting_structure": "a guess, made by putting other elements into another crystal's structure, and relaxing or resizing it with learned potentials"}, "values": {"filled_shells": {"Au 5d": {"electrons_per_atom": 9.6, "centre_eV": -3.09, "lower_mark_eV": -5.0, "upper_mark_eV": -1.6}, "Sb 5s": {"electrons_per_atom": 1.8, "centre_eV": -8.42, "lower_mark_eV": -13.3, "upper_mark_eV": -1.9}, "Sb 5p": {"electrons_per_atom": 2.5, "centre_eV": null, "lower_mark_eV": null, "upper_mark_eV": -1.0}, "S 3p": {"electrons_per_atom": 4.6, "centre_eV": -3.4, "lower_mark_eV": -6.5, "upper_mark_eV": -0.8}}, "shares_within_0.3_eV_of_the_valence_band_top_percent": {"S 3p": 51, "Au 5d": 22, "Sb 5p": 9, "Sb 5s": 4, "the rest": 14}, "shares_within_0.3_eV_of_the_conduction_band_bottom_percent": {"Sb 5p": 35, "S 3p": 25, "Au 5d": 9, "Sb 5s": 1, "the rest": 30}, "shares_of_the_highest_filled_state_percent": {"S 3p": 53, "Au 5d": 19, "Sb 5p": 10, "Sb 5s": 5, "the rest": 13}, "shares_of_the_lowest_empty_state_percent": {"Sb 5p": 34, "S 3p": 23, "Au 5d": 8, "Sb 5s": 2, "the rest": 34}}, "ground_state": {"method": "r²SCAN", "program": "our DFT code", "energy_above_hull_meV_per_atom": 3, "magnetic_order": "none"}, "notes_on_the_results": {"notes": ["Part of Sb 5p lies far down, among the s bands, which pull its lower mark down to −10.5 eV, and can pull its centre too, which comes out at −3.98 eV, so neither is given as a value.", "The remaining notes are on the crystal's structure and ground state.", "Learned potentials relaxed some other structures of this formula and put them higher, and DFT didn't calculate them, so one may still be lower."]}, "run_times": {"this_property": ["Our DFT code, r²SCAN single point with density of states (14 atoms, 4×4×4 k-mesh, 9×9×9 k-mesh for the density of states): 34 s on 16 vCPUs (AMD EPYC)."]}}